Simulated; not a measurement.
{"material": "P-4m2 Si₃Ge(112) [diamond structure (110)] on R-3 CaPdF₆(01-12)", "family": "junctions of semiconductors and insulators", "design": {"substrate": "CaPdF6", "film": "Si3Ge", "fit": 1}, "method": "One abrupt interface between two stoichiometric slabs in vacuum, at 0 K, with the film strained to the substrate. Indices are on the axes of each space group's standard setting. Each crystal was relaxed beforehand in r²SCAN+rVV10 in VASP. The learned potential PET-MAD ranked its faces and endings, and with D3 chose the arrangement, and but for magnetic metals and some other magnets set the film's thinning and inner displacements and each slab's far face, which DFT holds as they are. r²SCAN+rVV10 in our DFT code (PAW, 480 eV, dipole correction) relaxed up to 6 Å on each side of the interface, and the same atoms of each slab alone, for up to three pairs of endings. The values are those of the pair with the highest work of separation less the cost of its two cuts, which is the potential's less what the bare slabs gain in DFT. Band edges are those of the unstrained bulk crystals in HSE06, plus any spin–orbit shift from r²SCAN in VASP, lined up by the atoms' potentials in each slab's middle, and followed to the interface along any field there.", "check_against_measurements": {"summary": "The valence offsets were compared with published measurements on 103 pairs, whatever face was measured, and the conduction offsets on 40, many of them derived from measured gaps. They were 0.91 and 0.93 eV off (root mean square). Half of the valence offsets were within 0.38 eV, but 19 missed by over 1 eV, and the worst by 3.9 eV. Sorted afterwards, those with a face that is said to be made neutral by a partly filled plane, or with a warning of a field, did no better than predicting no change, and those with a gap of over 6 eV were about 1.2 eV off. The work and the dipole are unchecked. About a fifth of the library was added after this comparison: most of its magnets, ordered alloys and semimetals, every crystal of over 24 atoms, and those with Pr, Nd or a noble gas.", "properties": {"valence offset": {"bar": "missed, with a mean error in a change of 0.92 eV, against a bar of 0.35 and 1.76 for predicting no change", "least_change_taken_as_resolved": "0.95 eV"}, "conduction offset": {"bar": "missed, with a mean error in a change of 0.70 eV, against a bar of 0.35 and 1.42 for predicting no change", "least_change_taken_as_resolved": "0.95 eV"}}}, "known_limit": "Our DFT code often warns that a k-mesh, which is shifted off Γ, lacks the crystal's symmetry. For 107 bulk crystals with that warning, the HSE06 gaps were within 0.1 eV of VASP's. Its effect on the slabs is untested.", "warnings": ["Si₃Ge is a small ordered cell, which stands for a crystal whose mixed atoms are usually disordered. Its gap and band edges may differ from a random one's by a few tenths of an eV.", "Nothing tests how far the two crystals would react in time, or whether this interface could be grown. Other faces, endings or oxygen contents can give very different values."], "caution": "Some of these results are doubtful; see the notes after them.", "substrate": {"formula": "CaPdF6", "space_group": "R-3", "lattice_lengths_A": [5.058, 5.058, 14.7], "face": "(01-12)", "cells_in_the_ending": 1, "outer_planes_before_relaxing": "F, F₂ at 1.0 Å, CaPd at 1.7 Å, F₂ at 2.3 Å", "on_the_relaxed_bare_face": "each element's outermost atom lies at a depth of 0.0 Å for F, 1.6 Å for Pd and 1.7 Å for Ca", "hse06_gap_eV": 4.43, "r2scan_rvv10_gap_without_spin_orbit_coupling_eV": 2.65, "spin_orbit_coupling_included": true, "bare_ionisation_energy_eV": 10.2, "bare_electron_affinity_eV": 5.76}, "film": {"formula": "Si3Ge", "space_group": "P-4m2", "lattice_lengths_A": [3.868, 3.868, 5.496], "face": "(112)", "cells_in_the_ending": 1, "outer_planes_before_relaxing": "Si₃Ge, Si₃Ge at 2.0 Å", "on_the_relaxed_bare_face": "each element's outermost atom lies at a depth of 0.0 Å for Ge and 0.3 Å for Si", "note": "The lattice lengths are the unstrained crystal's, and the bare levels the strained film's.", "hse06_gap_eV": 0.82, "r2scan_rvv10_gap_without_spin_orbit_coupling_eV": 0.47, "spin_orbit_coupling_included": true, "bare_ionisation_energy_eV": 5.27, "bare_electron_affinity_eV": 4.44}, "fit": "2 cells of Si₃Ge(112) on 3 of CaPdF₆(01-12), with [1-10] along [01-1-1], in 86.6 Å² and 224 atoms; the film is strained by +4.3% and −2.2% in the plane and −1.0% along its normal", "values": {"valence_offset_eV": 3.2, "conduction_offset_eV": -0.41, "work_of_separation_J_per_m2": 3.56, "shortest_distance_across_A": 1.61, "interface_dipole_eV": -1.73, "alignment": "straddling (type I), with the lower conduction edge in Si₃Ge and the higher valence edge in Si₃Ge"}, "standard_errors": {}, "definitions": {"valence_offset_eV": "The film's valence edge less the substrate's.", "conduction_offset_eV": "The film's conduction edge less the substrate's.", "work_of_separation_J_per_m2": "The energy to part the interface into two relaxed slabs, with the film still strained.", "shortest_distance_across_A": "The shortest distance between an atom of the substrate and one of the film.", "interface_dipole_eV": "How far joining raises the film's levels against the substrate's, from where a common vacuum level puts them."}, "search": ["the learned potential PET-MAD, with D3's dispersion, relaxed 32 placings, and has a work of separation of 3.81 J/m² for this one", "CaPdF₆ ends, before relaxing and in one cell of its face, in F, F₂ at 1.0 Å, CaPd at 1.7 Å, F₂ at 2.3 Å", "Si₃Ge ends, before relaxing and in one cell of its face, in Si₃Ge, Si₃Ge at 2.0 Å", "Si₃Ge's indices are on its ordered cell's axes, and its (112) is the (110) face of its parent diamond structure", "the far face of Si₃Ge, away from the interface, is capped with hydrogen, which the count of atoms includes"], "other_endings": [], "bonding": "shortest distance across 1.61 Å (Si–F, the film's atom first); contacts within 1.17 times their covalent radii and 0.7 Å of both atoms' shortest: Si–F 6.9 per nm² at 1.61–1.65 Å, Ge–F 1.2 per nm² at 1.79 Å, Ge–Pd 1.2 per nm² at 2.73 Å", "structure": {"cell_A": [[0.0, 5.704, 0.0], [-15.174, 0.0, 0.0], [0.0, 0.0, 56.0]], "symbols": "F F F Ca Pd F F F F F F Ca Pd F F F F F F Ca Pd F F F F F F Ca Pd F F F F F F Ca Pd F F F F F F Ca Pd F F F F F F Ca Pd F F F F F F Ca Pd F F F F F F Ca Pd F F F F F F Ca Pd F F F F F F Ca Pd F F F F F F Ca Pd F F F F F F Ca Pd F F F F F F Ca Pd F F F F F F Ca Pd F F F Si Ge Si Si Si Ge Si Si Si Ge Si Si Si Ge Si Si Si Ge Si Si Si Ge Si Si Si Ge Si Si Si Ge Si Si Si Ge Si Si Si Ge Si Si Si Ge Si Si Si Ge Si Si H H H H Si Ge Si Si Si Ge Si Si Si Ge Si Si Si Ge Si Si Si Ge Si Si Si Ge Si Si Si Ge Si Si Si Ge Si Si Si Ge Si Si Si Ge Si Si Si Ge Si Si Si Ge Si Si H H H H", "substrate_atoms": 120, "positions_from_the_learned_potential_A": [[-6.68, 5.68, 6.91], [-9.08, 0.58, 7.92], [-8.26, 3.66, 7.9], [-10.02, 2.44, 8.67], [-7.54, 5.33, 8.54], [-6.84, 1.29, 9.18], [-6.0, 4.36, 9.15], [-8.38, 4.96, 10.25], [-9.23, 2.14, 10.7], [-6.59, 2.76, 11.69], [-5.75, 0.16, 11.74], [-7.59, 4.68, 12.36], [-10.12, 1.83, 12.36], [-9.43, 3.51, 12.98], [-8.57, 0.91, 13.02], [-5.91, 1.52, 14.05], [-6.73, 4.38, 14.44], [-9.13, 4.99, 15.47], [-8.28, 2.39, 15.51], [-10.12, 1.22, 16.13], [-7.59, 4.07, 16.13], [-6.9, 0.04, 16.74], [-6.04, 3.15, 16.79], [-8.44, 3.76, 17.81], [-9.26, 0.92, 18.2], [-6.6, 1.53, 19.23], [-5.75, 4.64, 19.28], [-7.62, 3.47, 19.71], [-10.11, 0.6, 19.89], [-9.39, 2.28, 20.53], [-8.6, 5.32, 20.61], [-6.0, 0.47, 21.71], [-6.87, 3.32, 21.85], [-8.91, 2.61, 23.47], [-7.99, 5.53, 23.4], [-10.18, 4.51, 23.24], [-7.51, 1.58, 22.58], [-7.2, 2.64, 25.53], [-5.92, 4.97, 25.67], [-9.27, 5.05, 25.55], [-1.62, 5.68, 6.91], [-4.02, 0.58, 7.92], [-3.2, 3.66, 7.9], [-4.96, 2.44, 8.67], [-2.48, 5.33, 8.54], [-1.78, 1.29, 9.18], [-0.94, 4.36, 9.15], [-3.33, 4.96, 10.25], [-4.17, 2.14, 10.7], [-1.53, 2.76, 11.69], [-0.69, 0.16, 11.74], [-2.53, 4.68, 12.36], [-5.06, 1.83, 12.36], [-4.37, 3.51, 12.98], [-3.51, 0.91, 13.02], [-0.86, 1.52, 14.05], [-1.67, 4.38, 14.44], [-4.07, 4.99, 15.47], [-3.22, 2.39, 15.51], [-5.06, 1.22, 16.13], [-2.53, 4.07, 16.13], [-1.84, 0.04, 16.74], [-0.99, 3.15, 16.79], [-3.38, 3.76, 17.81], [-4.2, 0.92, 18.2], [-1.54, 1.53, 19.23], [-0.69, 4.64, 19.28], [-2.53, 3.48, 19.74], [-5.05, 0.62, 19.9], [-4.29, 2.27, 20.58], [-3.58, 5.31, 20.66], [-0.88, 0.21, 21.58], [-2.34, 3.58, 23.37], [-4.98, 2.7, 23.74], [-4.09, 0.17, 24.12], [-5.84, 4.64, 23.36], [-3.21, 1.92, 23.9], [-14.98, 2.8, 25.58], [-1.49, 1.1, 24.12], [-1.5, 4.8, 25.68], [-11.74, 5.68, 6.91], [-14.14, 0.58, 7.92], [-13.32, 3.66, 7.9], [-15.08, 2.44, 8.67], [-12.6, 5.33, 8.54], [-11.89, 1.29, 9.18], [-11.06, 4.36, 9.15], [-13.44, 4.96, 10.25], [-14.29, 2.14, 10.7], [-11.65, 2.76, 11.69], [-10.81, 0.16, 11.74], [-12.65, 4.68, 12.36], [0.0, 1.83, 12.36], [-14.49, 3.51, 12.98], [-13.63, 0.91, 13.02], [-10.97, 1.52, 14.05], [-11.79, 4.38, 14.44], [-14.19, 4.99, 15.47], [-13.33, 2.39, 15.51], [0.0, 1.22, 16.13], [-12.65, 4.07, 16.13], [-11.96, 0.04, 16.74], [-11.1, 3.15, 16.79], [-13.5, 3.76, 17.81], [-14.32, 0.92, 18.2], [-11.66, 1.53, 19.23], [-10.8, 4.64, 19.28], [-12.63, 3.46, 19.87], [-15.17, 0.6, 19.89], [-14.47, 2.28, 20.52], [-13.64, 5.36, 20.61], [-10.94, 0.19, 21.57], [-11.65, 3.08, 22.26], [-14.18, 3.23, 22.98], [-14.12, 0.68, 24.26], [-0.41, 4.82, 23.47], [-12.82, 1.85, 23.34], [-11.01, 2.92, 25.43], [-11.44, 0.54, 24.01], [-13.03, 4.72, 25.74], [-7.43, 3.2, 47.84], [-5.49, 4.55, 47.82], [-9.32, 4.56, 47.81], [-3.59, 3.14, 47.8], [-9.33, 0.31, 45.96], [-7.4, 1.73, 45.95], [-3.62, 1.72, 45.93], [-5.49, 0.29, 45.92], [-3.64, 3.15, 44.05], [-9.3, 4.57, 44.04], [-5.52, 4.59, 44.02], [-7.38, 3.14, 44.01], [-5.55, 0.31, 42.13], [-3.61, 1.72, 42.13], [-7.42, 1.73, 42.11], [-9.29, 0.28, 42.1], [-7.44, 3.16, 40.21], [-5.5, 4.57, 40.21], [-9.31, 4.59, 40.19], [-3.59, 3.13, 40.19], [-9.32, 0.31, 38.3], [-7.39, 1.72, 38.29], [-3.61, 1.73, 38.28], [-5.47, 0.28, 38.27], [-3.62, 3.16, 36.38], [-9.28, 4.57, 36.37], [-5.5, 4.59, 36.36], [-7.36, 3.13, 36.35], [-5.51, 0.31, 34.46], [-3.58, 1.72, 34.45], [-7.39, 1.73, 34.44], [-9.25, 0.28, 34.43], [-7.4, 3.16, 32.54], [-5.47, 4.57, 32.53], [-9.27, 4.59, 32.52], [-3.55, 3.13, 32.51], [-9.31, 0.31, 30.64], [-7.37, 1.72, 30.62], [-3.56, 1.74, 30.56], [-5.43, 0.3, 30.6], [-3.57, 3.1, 28.57], [-9.28, 4.62, 28.69], [-5.43, 4.55, 28.74], [-7.36, 3.19, 28.72], [-5.52, 0.29, 26.9], [-11.17, 1.73, 26.74], [-7.33, 1.75, 26.87], [-9.23, 0.37, 26.81], [-7.43, 2.38, 49.09], [-5.46, 5.41, 49.09], [-9.35, 5.36, 49.07], [-3.58, 2.33, 49.06], [-15.01, 3.2, 47.84], [-13.08, 4.55, 47.82], [-1.73, 4.56, 47.81], [-11.18, 3.14, 47.8], [-1.74, 0.31, 45.96], [-14.99, 1.73, 45.95], [-11.2, 1.72, 45.93], [-13.07, 0.29, 45.92], [-11.23, 3.15, 44.05], [-1.71, 4.57, 44.04], [-13.1, 4.59, 44.02], [-14.97, 3.14, 44.01], [-13.13, 0.31, 42.13], [-11.2, 1.72, 42.13], [-15.01, 1.73, 42.11], [-1.7, 0.28, 42.1], [-15.02, 3.16, 40.21], [-13.09, 4.57, 40.21], [-1.72, 4.59, 40.19], [-11.17, 3.13, 40.19], [-1.74, 0.31, 38.3], [-14.98, 1.72, 38.29], [-11.2, 1.73, 38.28], [-13.06, 0.28, 38.27], [-11.21, 3.16, 36.38], [-1.69, 4.57, 36.37], [-13.09, 4.59, 36.36], [-14.95, 3.13, 36.35], [-13.1, 0.31, 34.46], [-11.17, 1.72, 34.45], [-14.97, 1.73, 34.44], [-1.66, 0.28, 34.43], [-14.99, 3.16, 32.54], [-13.05, 4.57, 32.53], [-1.69, 4.59, 32.52], [-11.14, 3.13, 32.51], [-1.71, 0.28, 30.63], [-14.96, 1.72, 30.61], [-11.17, 1.75, 30.6], [-13.04, 0.3, 30.61], [-11.2, 3.17, 28.68], [-1.67, 4.56, 28.7], [-13.06, 4.63, 28.71], [-14.91, 3.13, 28.66], [-13.09, 0.27, 26.74], [-3.56, 1.64, 26.54], [-14.94, 1.71, 26.76], [-1.63, 0.28, 26.8], [-15.02, 2.38, 49.09], [-13.04, 5.41, 49.09], [-1.76, 5.36, 49.07], [-11.16, 2.33, 49.06]], "relaxed_positions_A": [[-6.68, 5.68, 6.91], [-9.08, 0.58, 7.92], [-8.26, 3.66, 7.9], [-10.02, 2.44, 8.67], [-7.54, 5.33, 8.54], [-6.84, 1.29, 9.18], [-6.0, 4.36, 9.15], [-8.38, 4.96, 10.25], [-9.23, 2.14, 10.7], [-6.59, 2.76, 11.69], [-5.75, 0.16, 11.74], [-7.59, 4.68, 12.36], [-10.12, 1.83, 12.36], [-9.43, 3.51, 12.98], [-8.57, 0.91, 13.02], [-5.91, 1.52, 14.05], [-6.73, 4.38, 14.44], [-9.13, 4.99, 15.47], [-8.28, 2.39, 15.51], [-10.12, 1.22, 16.13], [-7.59, 4.07, 16.13], [-6.9, 0.04, 16.74], [-6.04, 3.15, 16.79], [-8.44, 3.76, 17.81], [-9.26, 0.92, 18.2], [-6.6, 1.53, 19.23], [-5.75, 4.64, 19.28], [-7.56, 3.45, 19.75], [-10.1, 0.59, 19.89], [-9.39, 2.28, 20.52], [-8.56, 5.32, 20.59], [-6.09, 0.54, 21.87], [-6.96, 3.34, 21.91], [-9.05, 2.62, 23.5], [-8.08, 5.52, 23.44], [-10.23, 4.52, 23.33], [-7.59, 1.6, 22.67], [-7.23, 2.66, 25.53], [-5.91, 5.0, 25.68], [-9.3, 5.06, 25.58], [-1.62, 5.68, 6.91], [-4.02, 0.58, 7.92], [-3.2, 3.66, 7.9], [-4.96, 2.44, 8.67], [-2.48, 5.33, 8.54], [-1.78, 1.29, 9.18], [-0.94, 4.36, 9.15], [-3.33, 4.96, 10.25], [-4.17, 2.14, 10.7], [-1.53, 2.76, 11.69], [-0.69, 0.16, 11.74], [-2.53, 4.68, 12.36], [-5.06, 1.83, 12.36], [-4.37, 3.51, 12.98], [-3.51, 0.91, 13.02], [-0.86, 1.52, 14.05], [-1.67, 4.38, 14.44], [-4.07, 4.99, 15.47], [-3.22, 2.39, 15.51], [-5.06, 1.22, 16.13], [-2.53, 4.07, 16.13], [-1.84, 0.04, 16.74], [-0.99, 3.15, 16.79], [-3.38, 3.76, 17.81], [-4.2, 0.92, 18.2], [-1.54, 1.53, 19.23], [-0.69, 4.64, 19.28], [-2.59, 3.47, 19.83], [-5.07, 0.6, 19.98], [-4.28, 2.27, 20.68], [-3.61, 5.26, 20.77], [-0.87, 0.2, 21.57], [-2.31, 3.55, 23.2], [-4.98, 2.68, 23.67], [-4.08, 0.13, 24.08], [-5.86, 4.64, 23.38], [-3.21, 1.89, 23.83], [-15.02, 2.82, 25.55], [-1.48, 1.1, 24.07], [-1.55, 4.84, 25.66], [-11.74, 5.68, 6.91], [-14.14, 0.58, 7.92], [-13.32, 3.66, 7.9], [-15.08, 2.44, 8.67], [-12.6, 5.33, 8.54], [-11.89, 1.29, 9.18], [-11.06, 4.36, 9.15], [-13.44, 4.96, 10.25], [-14.29, 2.14, 10.7], [-11.65, 2.76, 11.69], [-10.81, 0.16, 11.74], [-12.65, 4.68, 12.36], [0.0, 1.83, 12.36], [-14.49, 3.51, 12.98], [-13.63, 0.91, 13.02], [-10.97, 1.52, 14.05], [-11.79, 4.38, 14.44], [-14.19, 4.99, 15.47], [-13.33, 2.39, 15.51], [0.0, 1.22, 16.13], [-12.65, 4.07, 16.13], [-11.96, 0.04, 16.74], [-11.1, 3.15, 16.79], [-13.5, 3.76, 17.81], [-14.32, 0.92, 18.2], [-11.66, 1.53, 19.23], [-10.8, 4.64, 19.28], [-12.6, 3.44, 19.96], [-15.17, 0.59, 19.89], [-14.47, 2.27, 20.5], [-13.63, 5.35, 20.59], [-10.91, 0.2, 21.58], [-11.67, 3.12, 22.23], [-14.2, 3.25, 22.91], [-14.13, 0.7, 24.23], [-0.44, 4.82, 23.5], [-12.84, 1.89, 23.33], [-11.06, 2.95, 25.43], [-11.46, 0.59, 24.02], [-13.06, 4.74, 25.72], [-7.43, 3.23, 47.84], [-5.49, 4.58, 47.82], [-9.32, 4.59, 47.81], [-3.59, 3.17, 47.81], [-9.33, 0.34, 45.97], [-7.4, 1.76, 45.96], [-3.62, 1.75, 45.94], [-5.49, 0.32, 45.93], [-3.65, 3.18, 44.06], [-9.31, 4.6, 44.05], [-5.52, 4.61, 44.03], [-7.39, 3.17, 44.02], [-5.55, 0.33, 42.14], [-3.62, 1.75, 42.13], [-7.43, 1.76, 42.12], [-9.29, 0.31, 42.11], [-7.44, 3.18, 40.22], [-5.51, 4.6, 40.21], [-9.31, 4.61, 40.2], [-3.59, 3.16, 40.19], [-9.33, 0.33, 38.3], [-7.39, 1.75, 38.3], [-3.62, 1.76, 38.28], [-5.48, 0.31, 38.28], [-3.63, 3.18, 36.39], [-9.28, 4.6, 36.38], [-5.5, 4.61, 36.36], [-7.37, 3.16, 36.36], [-5.52, 0.33, 34.47], [-3.58, 1.75, 34.46], [-7.39, 1.76, 34.45], [-9.25, 0.31, 34.44], [-7.4, 3.18, 32.55], [-5.47, 4.6, 32.54], [-9.28, 4.61, 32.53], [-3.55, 3.16, 32.52], [-9.31, 0.34, 30.65], [-7.38, 1.74, 30.62], [-3.57, 1.76, 30.57], [-5.44, 0.32, 30.61], [-3.59, 3.11, 28.58], [-9.3, 4.64, 28.72], [-5.44, 4.57, 28.75], [-7.37, 3.22, 28.72], [-5.51, 0.33, 26.9], [-11.21, 1.75, 26.74], [-7.34, 1.78, 26.87], [-9.25, 0.4, 26.82], [-7.43, 2.41, 49.09], [-5.46, 5.44, 49.1], [-9.36, 5.38, 49.08], [-3.58, 2.36, 49.07], [-15.02, 3.23, 47.84], [-13.08, 4.58, 47.82], [-1.74, 4.59, 47.81], [-11.18, 3.17, 47.81], [-1.74, 0.34, 45.97], [-14.99, 1.76, 45.96], [-11.21, 1.75, 45.94], [-13.08, 0.32, 45.93], [-11.24, 3.18, 44.06], [-1.72, 4.6, 44.05], [-13.11, 4.61, 44.03], [-14.97, 3.17, 44.02], [-13.14, 0.33, 42.14], [-11.21, 1.75, 42.13], [-15.01, 1.76, 42.12], [-1.7, 0.31, 42.11], [-15.03, 3.18, 40.22], [-13.09, 4.6, 40.21], [-1.73, 4.61, 40.2], [-11.18, 3.16, 40.19], [-1.74, 0.33, 38.3], [-14.98, 1.75, 38.3], [-11.2, 1.76, 38.28], [-13.07, 0.31, 38.28], [-11.22, 3.18, 36.39], [-1.7, 4.6, 36.38], [-13.09, 4.61, 36.36], [-14.95, 3.16, 36.36], [-13.1, 0.33, 34.47], [-11.17, 1.75, 34.46], [-14.98, 1.76, 34.45], [-1.67, 0.31, 34.44], [-14.99, 3.18, 32.55], [-13.06, 4.6, 32.54], [-1.69, 4.61, 32.53], [-11.14, 3.16, 32.52], [-1.71, 0.31, 30.63], [-14.97, 1.75, 30.62], [-11.18, 1.77, 30.6], [-13.05, 0.33, 30.62], [-11.22, 3.19, 28.69], [-1.69, 4.58, 28.7], [-13.08, 4.65, 28.71], [-14.92, 3.16, 28.67], [-13.11, 0.28, 26.73], [-3.59, 1.71, 26.52], [-14.97, 1.74, 26.74], [-1.67, 0.32, 26.79], [-15.02, 2.41, 49.09], [-13.05, 5.44, 49.1], [-1.77, 5.38, 49.08], [-11.17, 2.36, 49.07]], "largest_force_eV_per_A": 0.066}, "notes_on_the_results": {"warnings": ["The joined cell has next to no gap in r²SCAN, so the offsets depend on how the states there are filled.", "The joined cell has rearranged, moving an atom of F in CaPdF₆ by 3.9 Å, and another search could end elsewhere.", "The crystals have begun to react or mix, and the values include that. These atoms have lost at least half of their shortest bonds to their own crystal, and are bonded to the other: 6 F of CaPdF₆ (from Pd to Si) and 1 F of CaPdF₆ (from Pd to Ge).", "Alone, the slab of CaPdF₆ has rearranged, moving an atom of F by 1.3 Å. Its bare levels are that slab's, and the work is measured against it."]}, "run_times": ["structure search with the learned potential PET-MAD and D3 (224 atoms): 1,230 s on 16 vCPUs (AMD EPYC).", "r²SCAN+rVV10 potentials and edges of a bulk crystal in our DFT code, 2 runs (4 to 8 atoms): 4 to 11 s each on 16 vCPUs (AMD EPYC, Intel Xeon).", "HSE06 band edges of a bulk crystal in our DFT code, 2 runs (4 to 8 atoms): 7 to 24 s each on 16 vCPUs (AMD EPYC).", "r²SCAN+rVV10 relaxation of a slab in our DFT code, 3 runs (104 to 224 atoms): 124 to 1,696 s each on 16 vCPUs (AMD EPYC).", "r²SCAN+rVV10 single point of a slab in our DFT code, 3 runs (104 to 224 atoms): 79 to 632 s each on 16 vCPUs (Intel Xeon)."]}